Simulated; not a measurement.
{"formula": "PtAu3", "space_group": "I4/mmm", "property": "Bader charges", "method": {"name": "r²SCAN, with Bader's analysis of the density", "program": "our DFT code", "known_error": "In our tests on over 100 crystals, our DFT code's and VASP's mean charges of an element differed by 0.01 e in the median, and by about 0.3 e at most, in perchlorates, where our DFT code's match a calculation with all the electrons."}, "notes": ["A Bader charge is not an oxidation state: in a salt it's usually smaller, and in an alloy it also counts how the atoms share the space.", "Our own script averages the atoms' charges, and gives any maximum of the density on a bond between two like atoms of a non-metal or metalloid to those atoms.", "Electrons between the atoms, as in an electride, count as an atom's unless the density has a maximum there.", "The values leave out spin–orbit coupling."], "structure": {"cell": {"a": 4.165, "c": 7.798}, "sites": [["Pt", "2a", 0, 0, 0], ["Au", "2b", 0, 0, 0.5], ["Au", "4d", 0, 0.5, 0.25]], "relaxed_in": "r²SCAN", "starting_structure": "a guess, made by putting other elements into another crystal's structure, and relaxing or resizing it with learned potentials"}, "values": {"mean_charges_e": {"Pt": -0.09, "Au": 0.03}, "mean_basin_volumes_Å3": {"Pt": 17.2, "Au": 16.8}}, "ground_state": {"method": "r²SCAN", "program": "our DFT code", "energy_above_hull_meV_per_atom": 28, "magnetic_order": "none"}, "run_times": {"this_property": ["Our DFT code, r²SCAN single point with Bader charges (4 atoms, 3,456 k-points): 34 s on 4 vCPUs (Intel Xeon)."]}}